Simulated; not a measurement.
{"formula": "Mg4Zn3Sb2O12", "space_group": "C2/c", "property": "Bader charges", "method": {"name": "r²SCAN, with Bader's analysis of the density", "program": "our DFT code", "known_error": "In our tests on over 100 crystals, our DFT code's and VASP's mean charges of an element differed by 0.01 e in the median, and by about 0.3 e at most, in perchlorates, where our DFT code's match a calculation with all the electrons."}, "notes": ["Sites are numbered by element in the order of the structure's list, and are given only where an element's atoms differ by 0.05 e or more.", "A Bader charge is not an oxidation state: in a salt it's usually smaller, and in an alloy it also counts how the atoms share the space.", "Our own script averages the atoms' charges, and gives any maximum of the density on a bond between two like atoms of a non-metal or metalloid to those atoms.", "The values leave out spin–orbit coupling.", "The remaining notes are on the crystal's structure and ground state.", "The gap of an oxide of Zn, Cd, In or tetravalent Sn in r²SCAN is often half the real one."], "structure": {"cell": {"a": 8.561, "b": 8.569, "c": 13.384, "beta": 107.31}, "sites": [["Mg", "4a", 0, 0, 0], ["Mg", "4c", 0.25, 0.25, 0], ["Mg", "8f", 0.0786, 0.2415, 0.1621], ["Zn", "4e", 0, 0.8594, 0.25], ["Zn", "8f", 0.156, 0.3564, 0.5749], ["Sb", "8f", 0.1729, 0.4947, 0.3361], ["O", "8f", 0.0181, 0.2341, 0.0074], ["O", "8f", 0.0737, 0.4924, 0.1757], ["O", "8f", 0.0989, -0.0011, 0.6676], ["O", "8f", 0.1567, 0.2654, 0.3268], ["O", "8f", 0.1766, 0.2751, 0.8364], ["O", "8f", 0.2471, 0.4984, 0.9898]], "relaxed_in": "r²SCAN", "starting_structure": "a guess, made by putting other elements into another crystal's structure, and relaxing or resizing it with learned potentials"}, "values": {"mean_charges_e": {"Mg": 1.75, "Zn": 1.33, "Sb": 3.0, "O": -1.42}, "charges_of_unlike_sites_e": {"O1": -1.54, "O2": -1.34, "O3": -1.41, "O4": -1.4, "O5": -1.4, "O6": -1.4}, "mean_basin_volumes_Å3": {"Mg": 4.5, "Zn": 11.1, "Sb": 9.0, "O": 13.7}}, "ground_state": {"method": "r²SCAN", "program": "our DFT code", "energy_above_hull_meV_per_atom": 2, "magnetic_order": "none"}, "run_times": {"this_property": ["Our DFT code, r²SCAN single point with Bader charges (42 atoms, 96 k-points): 30 s on 16 vCPUs (AMD EPYC)."]}}